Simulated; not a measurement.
{"property": "local vibrational modes of a defect", "host": "zinc-blende AlAs", "formula": "AlAs", "defect": "Si on a site of Al paired with a vacancy of Al", "symbol": "Si_Al–v_Al", "charge": "-2", "space_group_of_the_host": "F-43m", "series": ["Local modes of Si on a site of Al paired with another defect, in zinc-blende AlAs", "Local modes of Si_Al–v_Al in zinc-blende AlAs, by charge", "Local modes of Si_Al–v_Al(-2) across hosts"], "method": "Every value is calculated by DFT, and not measured, in the plane-wave PAW program VASP 6.6.1, and is in the meta-GGA r²SCAN unless it's under another method's name. The cell has 64 sites, on the lattice of r²SCAN in our DFT code, with a shifted 2×2×2 k-mesh, a cutoff of 500 eV and the PAW files Al, As_GW and Si. Its charge has a uniform background, and its forces no correction for that. Each run began with a rough one in PBEsol, from neutral atoms, whose mismatch in charge can set off a BRMIX warning there. The form and spin that it starts from were the lowest at this charge in HSE06, in a search of many sites, shapes and spins in our DFT code, on an earlier build, in which this charge is stable for some Fermi levels. That leaves out states whose carrier spreads into the host's bands. Such a search misses a lower form in about 4% of cases. r²SCAN relaxed that start, and moved the light atom (Si#1) by ±0.02 Å along three axes. The other force constants began as the perfect supercell's in r²SCAN, with guessed springs for new bonds. Those that a local mode needs were then calculated, by further moves along it, until at least 95% of it lay along calculated moves. That analysis is by our own code. To compare methods, r²SCAN, the screened hybrid HSE06 and the GGAs PBEsol and RPBE were each set to relax the defect in a cell of 64 sites with one k-point, and to move one light atom there along its stiffest axis. All keep that one lattice. Each method's own would change its values. There is no dispersion term, spin–orbit coupling, temperature or zero-point expansion of the lattice.", "lab_check": "For modes of heavier atoms, r²SCAN passed a check against 45 measured lines in semiconductors, with none in an oxide. It found no mode for one. Its harmonic values of the rest were 2.0% off on average and 9% at worst, and its changes between defects in one host were 8% off, with the right sign in 269 of the 270 that were over 3%. HSE06 was about 2% off, and PBEsol and RPBE 3 to 4% too low. Over both H and heavier atoms, 45 isotope shifts were 4.6% off. Most of the measured lines were read in abstracts, reviews and tables, and no mode in a gap of the host's bands was among them.", "known_error": "No larger cell was tried in this host. In silicon, a cell of this size with this k-mesh mostly gave wavenumbers up to 3% lower than one of 216 sites, and another structure for H beside Pt or Ag. Harder PAW files at 950 eV changed 115 defects' modes by 0.5% on average and 7% at most. Moving every atom changed three defects' by at most 0.2%. A mode near a band's edge can count as local in one cell and not in another, and one can be missed if it's weakly localised, above all in a gap, or if it lies mostly on a displaced neighbour. Under 1,000 cm⁻¹ HSE06's values, which come from its forces, are now and then rough. ", "definitions": "A local mode here lies outside the perfect crystal's phonon bands (over 1% above their top, or in a gap and 2.5% clear of them), and has at least 30% of its kinetic energy on the light atoms and their neighbours. The defect's other atoms may have modes of their own, which are given apart, and only where they were calculated and lie over 2% above the bands. The point group is that of the atoms within about 3 Å of the defect, to 0.05 Å. Modes that it makes degenerate are given as one, at their mean, since the cell's shape and its k-points can split them, and can lower the point group too. Wavenumbers are harmonic unless they're called anharmonic, and are for each element's commonest isotope. Whether a mode shows in infrared absorption or Raman scattering isn't calculated. A light atom's force constants and own wavenumbers are with every other atom held, along its three principal axes, and aren't lines of a spectrum. Its quartiles are those of the wavenumbers among which its kinetic energy along that axis is shared once all atoms move. Inside the host's bands these are rough, since they rest mostly on the perfect crystal's force constants, and are no sharp lines. A small v is a vacancy.", "structure_in_r²SCAN": {"shape": "One Si lies on a 4-fold site of Al, with 4 As at 2.35 to 2.42 Å. A 4-fold site of Al is empty, 3.97 Å from the Si.", "point_group": "Cs", "atoms_Å": {"Si#1": "0.000 0.000 0.000", "As#2": "-1.166 1.439 -1.439", "As#3": "-1.305 -1.437 1.437", "As#4": "1.451 -1.395 -1.351", "As#5": "1.451 1.351 1.395"}, "largest_force_left_eV/Å": 0.009}, "electrons_in_r²SCAN": {"net_spin_μB": 0, "least_gap_within_one_spin_at_the_k_point_eV": 1.62, "energies_of_other_net_spins_above_it_unrelaxed_with_64_sites_and_one_k_point_eV": {"2 μB": 1.69}}, "top_of_the_host's_phonon_bands_in_r²SCAN": "404 cm⁻¹, from the force constants of a perfect cell of 216 sites. Those lack the long-range field of the longest longitudinal optical waves, which may lie higher, or in a gap. Without that field a gap among the optical bands can also close, and a mode in it then isn't listed.", "local_modes": "In r²SCAN none was found about Si#1, whose motion is shared among the host's own modes, or only weakly localised.", "light_atoms_in_r²SCAN": [{"atom": "Si#1", "neighbours_Å": {"As#2": 2.346, "As#3": 2.414, "As#5": 2.424, "As#4": 2.424}, "principal_axes": [{"axis": "-0.33 0.67 -0.67", "force_constant_eV/Å²": 13.1, "own_wavenumber_cm⁻¹": 357, "quartiles_cm⁻¹": [350, 390, 400]}, {"axis": "0.94 0.24 -0.23", "force_constant_eV/Å²": 10.8, "own_wavenumber_cm⁻¹": 324, "quartiles_cm⁻¹": [330, 340, 360]}, {"axis": "-0.01 0.71 0.71", "force_constant_eV/Å²": 10.7, "own_wavenumber_cm⁻¹": 323, "quartiles_cm⁻¹": [320, 340, 360]}]}], "own_wavenumber_of_Si#1_along_its_stiffest_axis": {"by_method_with_64_sites_and_one_k_point_cm⁻¹": {"r²SCAN": 355, "HSE06": 362, "PBEsol": 346, "RPBE": 349}, "methods'_range_as_%_of_their_mean": 4.7}, "bonds_by_method_with_64_sites_and_one_k_point_Å": {"mean from Si#1 to As#2, As#3, As#5 and As#4": {"r²SCAN": 2.404, "HSE06": 2.4, "PBEsol": 2.409, "RPBE": 2.413}}, "host_crystal": {"primitive_cell_Å": ["2.8394 -2.8394 0.0000", "-2.8394 0.0000 -2.8393", "2.8394 2.8394 0.0000"], "supercell_matrices": {"64 sites": [[-2, -4, -2], [-2, 0, 2], [-2, 0, -2]]}}, "run_times": ["r²SCAN relaxation, force constants and local modes, in VASP, in the small cell, on a 2×2×2 k-mesh (63 atoms): 1,797 s on 32 vCPUs (Intel Xeon).", "r²SCAN relaxation and displacements, in VASP, in the small cell (63 atoms): 504 s on 16 vCPUs (Intel Xeon).", "HSE06 relaxation and displacements, in VASP, in the small cell (63 atoms): 285 s on 32 vCPUs (Intel Xeon).", "PBEsol relaxation and displacements, in VASP, in the small cell (63 atoms): 123 s on 16 vCPUs (Intel Xeon).", "RPBE relaxation and displacements, in VASP, in the small cell (63 atoms): 126 s on 16 vCPUs (AMD EPYC).", "r²SCAN single point at another spin, in VASP, in the small cell (63 atoms): 118 s on 16 vCPUs (AMD EPYC)."]}